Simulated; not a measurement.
{"property": "segregation of a dopant, solute or vacancy to a planar fault", "host": "NiAl", "host_structure": "B2", "fault": "antiphase boundary on (1 1 0), with a shift of 1/2[1 -1 1]", "guest": "Cu on a site of Al", "series": ["Guests on sites of Al at the antiphase boundary on (1 1 0), with a shift of 1/2[1 -1 1] in B2 NiAl"], "definition": "A segregation energy is that of the cell with the guest at a site, less that with it at the reference, 11.2 Å from the fault's middle. A negative one means that the fault binds the guest. As the clean fault relaxed, its two sides moved 0.8 Å sideways from the ideal structure's.", "method": "r²SCAN, with plane waves and PAW, in a fixed periodic cell of 144 sites, in which the faults lie 24 Å apart and the guest 8.1 Å from its images. The learned potential PET-MAD, which knows no charge, relaxed 15 starts, with the guest or its neighbours pushed off each site. r²SCAN relaxed every atom, from each ideal site, keeping each start's symmetry. The plane waves faded out smoothly about a cutoff of 480 eV, with Gaussian smearing of 0.2 eV, and energies are taken to zero width. It was relaxed on 3×3×1 k-points, and its energy is on 9×8×2. The DFT code's search for lower electronic states ran on each final structure, on the coarser mesh, and included magnetic ones. PBEsol and RPBE repeated the main sites as single points on r²SCAN's structures, at 360 and 360 eV. The structures were scaled by 0.999 for PBEsol and 1.018 for RPBE, which brings the pure host to that functional's own volume. There is no spin–orbit coupling, and no vibration or temperature. Neighbours are listed out to 3.03 Å, or to 1.22 times the nearest one's distance if that is more.", "known_errors": "These segregation energies haven't been checked against measurements. Wider or longer cells, or denser k-meshes, moved the energies of ten substitutional solutes in nonmagnetic elemental metals by 0.005 eV (5%) on average, and at most by 0.02. Larger cells weren't tried in compounds. A search with three times the starts and no symmetry changed one of 13 cases drawn at random, none of them an interstitial, by over 0.01 eV. That was Ni in TiN, by 0.06, which can leave its site in several directions. A metal's expansion is an estimate, corrected by the finer mesh's stress and a guessed stiffness, and can differ by 0.05 Å from its relaxed structure's.", "segregation_energy_on_the_site_nearest_the_fault's_middle_eV": {"r2SCAN": -0.137, "PBEsol": -0.122, "RPBE": -0.106}, "agreement": "The methods agree on the sign. They span 0.031, or 25% of their mean size.", "sites": [{"height_ang": -1.08, "segregation_energy_eV": {"r2SCAN": -0.137, "PBEsol": -0.122, "RPBE": -0.106}, "r2SCAN": {"without_the_guest": {"neighbours_ang": "2 Ni at 2.449, 2 Ni at 2.477, 2 Ni at 2.484, 1 Ni at 2.497, 2 Al at 2.736, 2 Al at 2.827, 2 Al at 2.864", "bader_charge_e": 1.84}, "neighbours_ang": "2 Ni at 2.508, 2 Ni at 2.515, 2 Ni at 2.521, 1 Ni at 2.535, 2 Al at 2.609, 1 Al at 2.781, 3 Al at 2.826", "move_off_the_site_ang": 0.07, "bader_charge_e": -0.28, "segregation_on_the_coarser_mesh_eV": -0.084}}, {"height_ang": -3.05, "segregation_energy_eV": {"r2SCAN": 0.028, "PBEsol": 0.024, "RPBE": 0.029}, "r2SCAN": {"without_the_guest": {"neighbours_ang": "2 Ni at 2.468, 6 Ni at 2.481, 2 Al at 2.827, 3 Al at 2.863, 1 Al at 2.890", "bader_charge_e": 1.96}, "neighbours_ang": "2 Ni at 2.491, 5 Ni at 2.508, 1 Ni at 2.512, 1 Al at 2.762, 1 Al at 2.774, 1 Al at 2.814, 2 Al at 2.828, 1 Al at 2.872", "move_off_the_site_ang": 0.01, "bader_charge_e": -0.12, "segregation_on_the_coarser_mesh_eV": 0.075}}, {"height_ang": -5.09, "segregation_energy_eV": {"r2SCAN": -0.017}, "r2SCAN": {"without_the_guest": {"neighbours_ang": "4 Ni at 2.478, 4 Ni at 2.482, 3 Al at 2.859, 2 Al at 2.864, 1 Al at 2.890", "bader_charge_e": 1.93}, "neighbours_ang": "6 Ni at 2.506, 2 Ni at 2.512, 1 Al at 2.800, 2 Al at 2.812, 2 Al at 2.828, 1 Al at 2.867", "move_off_the_site_ang": 0.02, "bader_charge_e": -0.12, "segregation_on_the_coarser_mesh_eV": 0.005}}, {"height_ang": -9.14, "segregation_energy_eV": {"r2SCAN": 0.016}, "r2SCAN": {"without_the_guest": {"neighbours_ang": "8 Ni at 2.479, 5 Al at 2.864, 1 Al at 2.869", "bader_charge_e": 1.94}, "neighbours_ang": "7 Ni at 2.507, 1 Ni at 2.510, 2 Al at 2.814, 2 Al at 2.822, 1 Al at 2.825, 1 Al at 2.831", "move_off_the_site_ang": 0.0, "bader_charge_e": -0.11, "segregation_on_the_coarser_mesh_eV": 0.023}}, {"height_ang": -11.16, "role": "the reference", "stands_at_eV": 0.0, "r2SCAN": {"without_the_guest": {"neighbours_ang": "8 Ni at 2.481, 6 Al at 2.864", "bader_charge_e": 1.94}, "neighbours_ang": "8 Ni at 2.510, 3 Al at 2.817, 1 Al at 2.821, 2 Al at 2.826", "move_off_the_site_ang": 0.0, "bader_charge_e": -0.11}}], "relaxation_volume_at_the_reference_from_the_cell's_pressure_r2SCAN_ang3": -1.8, "clean_fault_r2SCAN": {"energy_mJ_per_m2": 550, "expansion_along_the_normal_ang": 0.09, "volume_for_each_site_ang3": 11.79}, "perfect_crystal_r2SCAN": {"space_group": "Pm-3m (221)", "unstrained_cell_to_which_the_indices_refer": {"a_ang": 2.864, "b_ang": 2.864, "c_ang": 2.864, "alpha": 90.0, "beta": 90.0, "gamma": 90.0}, "bulk_modulus_at_fixed_shape_and_sites_GPa": 176}, "structures_r2SCAN": {"about": "The atoms are those nearest the guest, in Å from it, with z along the fault's normal.", "cell_ang": [[0.0, 8.1, 0.0], [-8.592, 0.0, 0.0], [-1.432, -2.842, 24.389]], "at_a_height_of_-1.08_ang": ["Cu 0.000 0.000 0.000", "Ni -1.434 2.057 0.013", "Ni 1.436 2.057 0.013", "Ni -1.469 -2.041 -0.009", "Ni 1.470 -2.042 -0.008", "Ni 1.433 0.027 -2.072", "Ni -1.434 0.028 -2.073", "Ni 0.001 1.349 2.147", "Al -1.395 -0.708 2.088", "Al 1.397 -0.709 2.088", "Al 0.001 -1.965 -1.968", "Al 0.000 2.022 -1.969", "Al 2.826 0.033 -0.065", "Al -2.826 0.033 -0.065", "Ni 0.001 -2.749 2.110", "Ni -2.857 1.295 2.107", "Ni 2.860 1.295 2.108", "Al 0.000 -4.024 -0.042", "Al -2.863 -1.997 -2.021", "Al 2.864 -1.997 -2.020", "Al -2.859 2.056 -2.010", "Al 2.861 2.055 -2.011", "Al 0.001 0.058 -4.072", "Ni 0.002 -0.727 4.118", "Al -1.437 3.332 2.154", "Al 1.440 3.332 2.154", "Ni -2.865 -2.746 2.114", "Ni 2.867 -2.745 2.113", "Al -1.431 1.301 4.118", "Al 1.434 1.301 4.118"], "at_the_reference": ["Cu 0.000 0.000 0.000", "Ni 1.451 2.046 0.001", "Ni -1.452 -2.046 0.002", "Ni -1.452 2.047 0.001", "Ni -1.451 -0.002 2.048", "Ni 1.451 -0.003 2.047", "Ni 1.452 -2.047 0.002", "Ni -1.452 0.003 -2.048", "Ni 1.452 0.003 -2.048", "Al 0.000 1.992 1.991", "Al 0.000 -1.991 -1.992", "Al 0.000 -1.994 1.991", "Al 0.000 1.997 -1.993", "Al 2.826 0.000 0.000", "Al -2.826 0.001 0.000", "Al 0.000 -4.050 0.000", "Al 0.000 0.004 -4.050", "Al 2.866 2.027 2.025", "Al -2.866 -2.025 -2.026", "Al 2.866 -2.025 -2.026", "Al -2.866 2.027 2.025", "Al -0.001 0.006 4.054", "Al 2.866 -2.029 2.025", "Al -2.866 -2.029 2.026", "Al 2.866 2.031 -2.027", "Al -2.866 2.031 -2.026"]}, "run_times": ["r²SCAN relaxation of the perfect crystal, in the DFT code (2 atoms): 16 s on 8 vCPUs (AMD EPYC).", "a search of a boundary's structures on the learned potential PET-MAD (24 atoms): 40 s on 16 vCPUs (AMD EPYC).", "r²SCAN relaxation of a fault, with single points of it and of the perfect crystal, in the DFT code (24 atoms): 543 s on 16 vCPUs (AMD EPYC).", "a search of a guest's sites and forms on the learned potential PET-MAD (144 atoms): 49 s on 16 vCPUs (AMD EPYC).", "r²SCAN runs of the wide cell without a guest, in the DFT code, 2 runs (144 atoms): 405 to 497 s each on 16 vCPUs (AMD EPYC).", "r²SCAN relaxation and single point of a guest at one site, in the DFT code, 5 runs (144 atoms): 905 to 1,013 s each on 32 vCPUs (AMD EPYC, Intel Xeon).", "PBEsol search for the perfect crystal's volume, in the DFT code (2 atoms): 5 s on 8 vCPUs (AMD EPYC).", "PBEsol single points on r²SCAN's structures, in the DFT code, 3 runs (144 atoms): 624 to 781 s each on 16 vCPUs (AMD EPYC).", "RPBE search for the perfect crystal's volume, in the DFT code (2 atoms): 7 s on 8 vCPUs (AMD EPYC).", "RPBE single points on r²SCAN's structures, in the DFT code, 3 runs (144 atoms): 688 to 1,805 s each on 16 vCPUs (AMD EPYC, Intel Xeon)."]}